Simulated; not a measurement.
{"material": "amorphous Si₈₈Al₁₂ oxynitride with 7% N", "family": "silicate, aluminate and oxynitride glasses", "design": {"Al": 12, "Mg": 0, "Sr": 0, "La": 0, "Y": 0, "Sc": 0, "Ta": 0, "Ti": 0, "nitrogen": 7}, "nominal_atomic_percent": {"Si": 30.61, "Al": 4.17, "O": 60.65, "N": 4.57}, "method": "One small cell of this glass, which a learned potential quenched from the melt. r²SCAN in the DFT code relaxed the atoms without spin, in a cell whose volume the potential had set, and HSE06 was run on the result. A gap lies between a cell's highest filled and lowest empty levels at Γ, so tail and defect states count. The formation energy is from the elements' crystals and O₂ and N₂ molecules, with no correction. The quench is many orders of magnitude faster than any real melt's, and the glass has no hydrogen or pores, so a deposited film may be denser or lighter. This composition may crystallise, unmix or lose nitrogen when it is really melted.", "check_against_measurements": "None of these values has been checked against measurements.", "atoms_in_the_cell": {"Al": 3, "N": 3, "O": 48, "Si": 24}, "shows_crystalline_order": false, "formation_energy_ev_per_atom": -2.755, "r2scan_gap_ev": 4.703, "hse06_gap_ev": 5.809, "relaxation": {"converged": true, "steps": 12, "energy_change_ev": -0.196, "largest_force_left_ev_per_angstrom": 0.05}, "structure_from_the_learned_potential": {"cubic_cell_side_angstrom": 10.405, "positions_angstrom": {"Al": [[5.09, 10.241, 9.056], [0.148, 3.986, 1.211], [5.634, 2.982, 8.242]], "N": [[6.831, 4.434, 2.023], [0.544, 6.982, 10.023], [3.303, 6.719, 8.673]], "O": [[8.122, 4.323, 4.306], [4.83, 8.966, 7.31], [7.61, 10.181, 1.792], [1.787, 4.959, 2.873], [8.983, 8.876, 0.036], [9.513, 5.117, 2.087], [0.71, 7.397, 2.462], [5.73, 6.671, 8.377], [4.795, 4.257, 9.131], [1.579, 1.875, 6.915], [1.708, 9.964, 5.736], [2.228, 0.874, 1.679], [8.949, 3.745, 0.186], [5.308, 6.156, 0.537], [8.735, 5.762, 6.263], [5.877, 0.521, 5.613], [3.79, 10.078, 10.155], [8.337, 7.153, 4.158], [8.201, 6.334, 0.235], [5.829, 2.726, 4.027], [1.338, 1.532, 4.172], [4.057, 4.351, 1.803], [9.825, 8.277, 6.108], [2.735, 6.595, 1.1], [0.7, 6.139, 7.491], [5.062, 6.29, 3.304], [0.304, 2.591, 2.067], [7.092, 8.612, 6.021], [5.47, 3.124, 6.51], [2.628, 7.039, 4.234], [1.513, 0.871, 9.484], [8.118, 1.97, 3.13], [1.647, 4.307, 0.386], [3.631, 1.583, 5.256], [4.821, 8.658, 4.614], [4.439, 6.632, 6.019], [10.139, 0.201, 2.542], [10.005, 2.503, 8.592], [1.499, 8.447, 7.829], [10.259, 0.076, 7.559], [0.139, 5.87, 4.564], [1.662, 9.076, 0.657], [7.339, 3.057, 8.68], [5.067, 1.389, 8.452], [6.576, 9.689, 9.73], [8.499, 1.101, 10.15], [8.889, 7.342, 8.348], [8.48, 9.897, 4.282]], "Si": [[7.867, 10.056, 0.18], [8.376, 8.508, 5.048], [8.216, 4.994, 1.141], [4.496, 7.281, 7.511], [1.402, 7.552, 0.994], [1.305, 6.349, 3.571], [2.341, 0.067, 0.258], [9.654, 6.732, 7.104], [5.644, 9.364, 5.846], [0.663, 9.324, 6.789], [5.346, 5.342, 1.958], [8.921, 5.674, 4.635], [0.956, 1.283, 2.616], [9.248, 7.379, 9.929], [5.203, 2.027, 5.397], [4.765, 5.819, 9.425], [1.596, 6.986, 8.601], [7.212, 3.315, 3.39], [2.104, 1.173, 5.527], [4.242, 7.118, 4.467], [8.612, 2.547, 9.442], [2.617, 4.988, 1.458], [8.576, 0.416, 2.922], [0.679, 1.371, 8.189]]}}, "structure_relaxed_by_dft": {"cubic_cell_side_angstrom": 10.405, "positions_angstrom": {"Al": [[5.171, 0.141, 9.565], [0.174, 4.047, 1.308], [5.698, 2.949, 8.212]], "N": [[6.81, 4.404, 1.947], [0.582, 7.024, 9.972], [3.315, 6.647, 8.562]], "O": [[8.028, 4.388, 4.287], [4.674, 8.822, 7.02], [7.702, 10.144, 1.91], [1.7, 4.906, 2.723], [9.043, 8.867, 0.07], [9.457, 5.149, 2.137], [0.694, 7.362, 2.399], [5.723, 6.663, 8.226], [4.854, 4.259, 9.029], [1.657, 1.866, 7.047], [1.631, 10.046, 5.699], [2.192, 0.947, 1.872], [8.994, 3.774, 0.216], [5.323, 6.154, 0.42], [8.69, 5.835, 6.211], [5.798, 0.428, 5.451], [3.878, 10.239, 0.181], [8.386, 7.215, 4.099], [8.222, 6.334, 0.22], [5.776, 2.733, 3.967], [1.261, 1.766, 4.305], [4.026, 4.309, 1.623], [9.802, 8.295, 6.129], [2.747, 6.59, 1.055], [0.658, 6.104, 7.459], [5.015, 6.177, 3.18], [0.189, 2.598, 2.094], [7.021, 8.55, 5.939], [5.619, 2.983, 6.475], [2.606, 6.942, 4.13], [1.598, 0.896, 9.612], [8.1, 2.003, 3.179], [1.586, 4.293, 0.302], [3.606, 1.624, 5.272], [4.819, 8.534, 4.409], [4.415, 6.466, 5.88], [10.173, 0.237, 2.737], [10.062, 2.48, 8.673], [1.535, 8.401, 7.731], [10.334, 0.055, 7.69], [0.131, 5.827, 4.524], [1.682, 9.115, 0.721], [7.382, 2.97, 8.741], [5.011, 1.424, 8.556], [6.625, 9.754, 9.919], [8.582, 1.113, 10.296], [8.876, 7.337, 8.348], [8.475, 9.976, 4.414]], "Si": [[7.968, 10.066, 0.305], [8.357, 8.528, 5.052], [8.22, 4.989, 1.122], [4.473, 7.211, 7.335], [1.434, 7.577, 0.961], [1.271, 6.288, 3.483], [2.353, 0.151, 0.464], [9.635, 6.741, 7.09], [5.554, 9.264, 5.687], [0.667, 9.354, 6.79], [5.315, 5.293, 1.814], [8.902, 5.707, 4.58], [0.913, 1.391, 2.763], [9.274, 7.378, 9.917], [5.202, 1.974, 5.341], [4.802, 5.815, 9.295], [1.613, 6.949, 8.528], [7.164, 3.335, 3.371], [2.08, 1.255, 5.592], [4.223, 7.006, 4.349], [8.671, 2.536, 9.515], [2.593, 4.973, 1.333], [8.601, 0.455, 3.038], [0.753, 1.358, 8.311]]}}, "run_times": ["a learned potential's quench at 7 K/ps in LAMMPS, 4 melts to a run, 4 runs (400 to 402 atoms): 4,399 to 4,582 s each on 4 vCPUs (AMD EPYC).", "a learned potential's quench of 6 small cells in LAMMPS (83 atoms): 245 s on 4 vCPUs (AMD EPYC).", "r²SCAN relaxation, 6 runs (78 to 83 atoms): 14 to 71 s each on 16 vCPUs (AMD EPYC, Intel Xeon).", "r²SCAN single point, 6 runs (78 to 83 atoms): 5 to 11 s each on 16 vCPUs (AMD EPYC, Intel Xeon).", "HSE06 single point, 6 runs (78 to 83 atoms): 13 to 32 s each on 16 vCPUs (AMD EPYC, Intel Xeon)."]}